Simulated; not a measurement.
{"reaction": "Al(CH3)2Cl + SiCl3 → Al(CH3)2 + SiCl4", "what": "Abstraction in the gas: SiCl3 takes Cl from Al.", "about": "One reaction of two uncharged molecules in the gas. The first is a precursor for atomic layer or chemical vapour deposition, a fragment of one or the product of its earlier exchanges, and the other a co-reactant, etchant, by-product or radical that it may meet. Such reactions run where doses overlap, and are only analogues of those on a surface. The reaction was listed by rule, so the same pair may react faster in another way, and its molecules may never have been made. Each is taken as a monomer, though some, such as BH3 and many of Al's, dimerise. Formulas show which atoms are joined, and no multiple bonds.", "method": {"program": "PySCF 2.15.1, in Gaussian basis sets with density fitting. Elements beyond Kr have scalar-relativistic core potentials, and lighter ones no relativity.", "search": "The learned potential OrbMol-v2 searched each molecule's shapes, conformers and spins. It sought the path from random guesses with the bonds half made, and by drawing the free molecules together, and followed each saddle down on both sides. Isomers of one complex are taken to interconvert freely.", "structures": "The lowest few forms of each molecule and the lowest path's saddles were relaxed in ωB97X-D3(BJ), in def2-TZVP with def2-SVP on C and H. So were that path's intermediates, and the reactants' complex and the deepest one where the potential binds them by over 34 kJ/mol, in one whole spin. That functional also gave the harmonic vibrations (by finite differences), the dipoles, the Mayer bond orders and the Hirshfeld charges, whose free atoms are spherical, spin-restricted Hartree–Fock ones.", "energies": "Single points on those structures in def2-TZVPD, with no counterpoise correction. ωB97M-V is the main method, and each molecule has the spin that is lowest in it. Open shells are unrestricted, and so is a singlet saddle, pair's complex or molecule with a partly filled d shell, where ωB97X-D3(BJ) finds that lower. Those states were tested for stability only in that functional, from which the others start. The d⁰ molecules of Cr, Ru and Os were tested too, unless a doubt says otherwise, but are taken as open shells only where all four functionals prefer that by 8 kJ/mol or more, since exact exchange favours it. Other singlet molecules are restricted and untested. r²SCAN has no exact exchange, and usually puts barriers too low. Spin–orbit coupling is left out, but for the levels of free O, OH and halogen atoms, which are from separate first-order PBE0 runs in our DFT code.", "CCSD(T)": "On restricted Hartree–Fock orbitals with a frozen core, in def2-TZVPP, plus MP2's change on going to def2-QZVPP. It isn't extrapolated to a complete basis. Transition metals' outer s and p shells, and the d shells of Ga to Br and In to I, are correlated in these valence bases with no counterpoise correction, which overbinds their saddles and complexes (by up to 26 kJ/mol, or 39%, in a few tests in MP2).", "thermal_terms": "Ideal gases at 1 bar, of rigid rotors with unscaled harmonic vibrations, each in one conformer. The entropy of modes under about 100 cm⁻¹ is damped by Grimme's formula. All the methods share these terms."}, "known_errors": ["Against measurements on small molecules, ωB97M-V missed three of our five marks. Its reaction enthalpies are off by 7 kJ/mol on average (8%) in 27 cases with no transition metal, which passed, and by 20 (24%) in 14 with one, which missed. Its 16 rates of abstraction are off threefold on average, which passed. Its 12 other rates are off twentyfold, and their changes between like cases by 106%, which missed. The worst are its only two of transition metals: Ti(NMe2)4 with NH3 is ten million times too slow, for no known reason, and Fe(CO)4 with H2, which changes spin, 20,000 times too fast. Its 20 activation energies are off by 7 kJ/mol (42%), which missed. In that order CCSD(T), which lacks that Ti case, is off by 6%, 16%, elevenfold, eightfold and 21%. Four more cases have no calculated rate. Nearly all the rates are of silanes and germanes, and none is of Mo, W, Ru, Rh or Ir, nor of an exchange between centres, a silylation, an addition to an oxo or a transfer of O.", "In 47 random cases with a rate, most of them small, a separate search from other random starts gave one over ten times higher in 1 (2%), by 300,000 times, and over ten times lower in 2.", "DFT refines only the potential's lowest saddle for a stage, unless that fails. "], "molecules": {"Al(CH3)2Cl": {"spin": "singlet", "reacting_bonds": ["Al–Cl 2.11 Å, order 1.14"], "charges_e": ["Al +0.58"], "dipole_D": 2.18, "symmetry_number": 2}, "SiCl3": {"spin": "doublet", "dipole_D": 0.59, "symmetry_number": 3}, "Al(CH3)2": {"spin": "doublet", "charges_e": ["Al +0.37"], "dipole_D": 0.54, "symmetry_number": 2}, "SiCl4": {"spin": "singlet", "reacting_bonds": ["Si–Cl 2.02 Å, order 1.25"], "charges_e": ["Si +0.34"], "dipole_D": 0.01, "symmetry_number": 12}}, "reaction_enthalpy_at_298_K_kJ_mol": {"ωB97M-V": 59.5, "PW6B95-D3(BJ)": 60.2, "PBE0-D3(BJ)": 56.6, "r²SCAN-D4": 63.2, "CCSD(T)": 57.0, "range": "6.6 kJ/mol, 11% of their mean size", "signs": "agree"}, "of_which_zero_point_kJ_mol": -1.0, "reaction_entropy_at_298_K_J_mol_K": -26.7, "ωB97M-V_reaction_free_energy_at_1_bar_kJ_mol": {"100 °C": 69.4, "200 °C": 71.8, "300 °C": 74.3, "400 °C": 76.6}, "paths": [{"whole_spin": "doublet", "tries": 264, "path": "The lowest found, which DFT didn't confirm whole, so it has no rate. A lower one may exist.", "stages": [{"no_saddle_in_DFT": "The potential has one between the reactants' complex and the products' complex. DFT converged one from it, but its descents didn't reach those minima.", "electronic_energy_of_the_potentials_saddle_over_the_free_reactants_kJ_mol": {"ωB97M-V": -1.9, "PW6B95-D3(BJ)": -2.5, "PBE0-D3(BJ)": -1.9, "r²SCAN-D4": 0.3, "range": "2.8 kJ/mol, of values near zero", "signs": "too near zero to tell"}}], "lowest_complexes_found": [{"what": "the reactants' complex", "enthalpy_over_the_free_reactants_at_298_K_kJ_mol": {"ωB97M-V": -35.5, "PW6B95-D3(BJ)": -37.0, "PBE0-D3(BJ)": -36.9, "r²SCAN-D4": -33.6, "range": "3.4 kJ/mol, 10% of their mean size", "signs": "agree"}, "entropy_at_298_K_J_mol_K": -162.3, "parting": ["Al–Cl 2.18 Å, order 0.91"], "forming": ["Si–Cl 2.92 Å, order 0.22"], "other_bonds_between_the_two": ["Al–Cl 2.52 Å, order 0.35"], "charge_on_the_first_reactants_atoms_e": -0.13, "spin_on_them": 0.1}]}], "run_times": ["search over shapes, conformers and spins, with the learned potential OrbMol-v2, 4 runs (4 to 10 atoms): 10 to 28 s each on 4 vCPUs (AMD EPYC, Intel Xeon).", "ωB97X-D3(BJ) relaxations and vibrations, and single points in four functionals, in PySCF, 3 runs (4 to 10 atoms): 141 to 219 s each on 4 vCPUs (AMD EPYC).", "ωB97X-D3(BJ) relaxations and vibrations, and single points in four functionals, in PySCF (5 atoms): 105 s on 8 vCPUs (AMD EPYC).", "search for a reaction's path, with the learned potential OrbMol-v2, 2 runs (14 atoms): 461 to 729 s each on 16 vCPUs (AMD EPYC).", "ωB97X-D3(BJ) saddle search and vibrations, and single points in four functionals, in PySCF (14 atoms): 7,686 s on 8 vCPUs (AMD EPYC).", "ωB97X-D3(BJ) relaxation of a complex, its vibrations, and single points in four functionals, in PySCF (14 atoms): 1,285 s on 8 vCPUs (AMD EPYC).", "CCSD(T) in a triple-zeta basis, and MP2 in that and a quadruple-zeta one, in PySCF, 4 runs (4 to 10 atoms): 164 to 302 s each on 8 vCPUs (AMD EPYC)."]}